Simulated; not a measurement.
{"property": "segregation of a dopant, solute or vacancy to a planar fault", "host": "Al3Sc", "host_structure": "L1₂", "fault": "superlattice intrinsic stacking fault on (1 1 1), with a shift of 1/3[-1 -1 2]", "guest": "Si on a site of Sc", "series": ["Guests on sites of Sc at the superlattice intrinsic stacking fault on (1 1 1), with a shift of 1/3[-1 -1 2] in L1₂ Al3Sc"], "definition": "A segregation energy is that of the cell with the guest at a site, less that with it at the reference, 10.6 Å from the fault's middle. A negative one means that the fault binds the guest.", "method": "r²SCAN, with plane waves and PAW, in a fixed periodic cell of 120 sites, in which the faults lie 24 Å apart and the guest 10.0 Å from its images. The learned potential PET-MAD, which knows no charge, relaxed 15 starts, with the guest or its neighbours pushed off each site. r²SCAN relaxed every atom, from each ideal site and from a form off it, keeping each start's symmetry. The plane waves faded out smoothly about a cutoff of 330 eV, with Gaussian smearing of 0.2 eV, and energies are taken to zero width. It was relaxed on 3×3×1 k-points, and its energy is on 7×7×2. The DFT code's search for lower electronic states ran on each final structure, on the coarser mesh, and included magnetic ones. PBEsol and RPBE repeated the main sites as single points on r²SCAN's structures, at 300 and 300 eV. The structures were scaled by 0.996 for PBEsol and 1.013 for RPBE, which brings the pure host to that functional's own volume. There is no spin–orbit coupling, and no vibration or temperature. Neighbours are listed out to 3.53 Å, or to 1.22 times the nearest one's distance if that is more.", "known_errors": "These segregation energies haven't been checked against measurements. Wider or longer cells, or denser k-meshes, moved the energies of ten substitutional solutes in nonmagnetic elemental metals by 0.005 eV (5%) on average, and at most by 0.02. Larger cells weren't tried in compounds. A search with three times the starts and no symmetry changed one of 13 cases drawn at random, none of them an interstitial, by over 0.01 eV. That was Ni in TiN, by 0.06, which can leave its site in several directions. A metal's expansion is an estimate, corrected by the finer mesh's stress and a guessed stiffness, and can differ by 0.05 Å from its relaxed structure's.", "segregation_energy_on_the_site_nearest_the_fault's_middle_eV": {"r2SCAN": -0.418, "PBEsol": -0.389, "RPBE": -0.342}, "agreement": "The methods agree on the sign. They span 0.076, or 20% of their mean size.", "sites": [{"height_ang": 1.14, "segregation_energy_eV": {"r2SCAN": -0.418, "PBEsol": -0.389, "RPBE": -0.342}, "r2SCAN": {"without_the_guest": {"neighbours_ang": "9 Al at 2.891, 3 Al at 2.910", "bader_charge_e": 1.28}, "neighbours_ang": "1 Al at 2.708, 2 Al at 2.725, 2 Al at 2.813, 2 Al at 2.833, 2 Al at 2.854, 1 Al at 2.899, 2 Al at 2.924", "move_off_the_site_ang": 0.15, "bader_charge_e": -1.29, "segregation_on_the_coarser_mesh_eV": -0.418}}, {"height_ang": 3.5, "segregation_energy_eV": {"r2SCAN": -0.247, "PBEsol": -0.229, "RPBE": -0.22}, "r2SCAN": {"without_the_guest": {"neighbours_ang": "9 Al at 2.891, 3 Al at 2.919", "bader_charge_e": 1.26}, "neighbours_ang": "2 Al at 2.612, 2 Al at 2.648, 1 Al at 2.782, 2 Al at 2.849, 1 Al at 2.925, 2 Al at 3.048, 2 Al at 3.115", "move_off_the_site_ang": 0.38, "bader_charge_e": -1.74, "segregation_on_the_coarser_mesh_eV": -0.279}}, {"height_ang": 5.85, "segregation_energy_eV": {"r2SCAN": -0.029}, "r2SCAN": {"without_the_guest": {"neighbours_ang": "3 Al at 2.881, 6 Al at 2.890, 3 Al at 2.902", "bader_charge_e": 1.26}, "neighbours_ang": "2 Al at 2.654, 2 Al at 2.666, 1 Al at 2.824, 1 Al at 2.829, 1 Al at 2.845, 1 Al at 2.852, 1 Al at 3.010, 1 Al at 3.022, 1 Al at 3.027, 1 Al at 3.037", "move_off_the_site_ang": 0.31, "bader_charge_e": -1.52, "segregation_on_the_coarser_mesh_eV": -0.031}}, {"height_ang": 8.22, "segregation_energy_eV": {"r2SCAN": -0.018}, "r2SCAN": {"without_the_guest": {"neighbours_ang": "12 Al at 2.891", "bader_charge_e": 1.26}, "neighbours_ang": "2 Al at 2.619, 2 Al at 2.643, 1 Al at 2.809, 2 Al at 2.846, 1 Al at 2.877, 2 Al at 3.059, 2 Al at 3.093", "move_off_the_site_ang": 0.37, "bader_charge_e": -1.68, "segregation_on_the_coarser_mesh_eV": -0.048}}, {"height_ang": 10.58, "role": "the reference", "stands_at_eV": 0.0, "r2SCAN": {"without_the_guest": {"neighbours_ang": "12 Al at 2.891", "bader_charge_e": 1.26}, "neighbours_ang": "1 Al at 2.652, 2 Al at 2.706, 2 Al at 2.772, 2 Al at 2.830, 2 Al at 2.895, 2 Al at 2.967, 1 Al at 3.029", "move_off_the_site_ang": 0.23, "bader_charge_e": -1.33}}], "change_in_the_fault's_energy_for_each_percent_of_those_sites_mJ_per_m2": {"about": "It's an estimate for dilute guests spread at random, with no segregation. One part sums the energies on the 6 atomic planes of Sc nearest the fault, and is uncertain by about 0.6, from the reference alone. The other is from the fault's own stress, as each per cent changes the lattice by −0.009%, taken as alike along all axes.", "r2SCAN": -7.4, "its_parts": {"from_the_sites": -7.7, "from_the_lattice": 0.3}}, "relaxation_volume_at_the_reference_from_the_cell's_pressure_r2SCAN_ang3": -1.8, "clean_fault_r2SCAN": {"energy_mJ_per_m2": 224, "expansion_along_the_normal_ang": -0.08, "volume_for_each_site_ang3": 17.03}, "perfect_crystal_r2SCAN": {"space_group": "Pm-3m (221)", "unstrained_cell_to_which_the_indices_refer": {"a_ang": 4.087, "b_ang": 4.087, "c_ang": 4.087, "alpha": 90.0, "beta": 90.0, "gamma": 90.0}, "bulk_modulus_at_fixed_shape_and_sites_GPa": 94}, "structures_r2SCAN": {"about": "The atoms are those nearest the guest, in Å from it, with z along the fault's normal.", "cell_ang": [[8.669, -5.005, 0.0], [0.0, 10.01, 0.0], [-2.89, -1.668, 23.551]], "at_a_height_of_1.14_ang": ["Si 0.000 0.000 0.000", "Al -1.397 -0.806 2.175", "Al 1.438 -0.803 2.172", "Al 0.023 1.647 2.172", "Al -1.436 -2.416 -0.125", "Al -2.810 -0.036 -0.125", "Al 1.479 -2.413 -0.127", "Al -1.350 2.488 -0.127", "Al 2.851 -0.032 -0.124", "Al 1.398 2.485 -0.124", "Al -1.412 -0.815 -2.397", "Al 1.462 -0.816 -2.397", "Al 0.024 1.674 -2.397", "Sc 0.021 -3.365 2.211", "Sc -2.904 1.701 2.211", "Sc 2.948 1.702 2.215", "Sc 0.025 -3.378 -2.450", "Sc -2.913 1.711 -2.450", "Sc 2.963 1.711 -2.451", "Sc 0.026 0.015 -4.783", "Al -4.186 -2.417 -0.118", "Al -1.423 0.846 4.557", "Al 0.022 -1.655 4.557", "Al 1.466 0.846 4.557", "Al 4.232 -2.415 -0.119", "Al 0.024 4.873 -0.119", "Al -2.852 -3.331 2.209", "Al -4.311 -0.805 2.209", "Al -1.436 4.172 2.208", "Al 2.895 -3.329 2.208"], "at_the_reference": ["Si 0.000 0.000 0.000", "Al -1.285 -0.742 2.198", "Al -1.274 -2.382 -0.152", "Al -2.700 0.088 -0.152", "Al 1.571 -0.731 2.164", "Al 0.152 1.726 2.164", "Al 1.564 -2.354 -0.151", "Al -1.257 2.531 -0.151", "Al 0.151 -1.538 -2.449", "Al -1.256 0.900 -2.449", "Al 2.962 0.086 -0.148", "Al 1.556 2.522 -0.148", "Al 1.555 0.898 -2.439", "Sc 0.150 -3.286 2.226", "Sc -2.771 1.773 2.226", "Sc -2.772 -1.601 -2.520", "Sc 3.069 1.772 2.229", "Sc 3.071 -1.598 -2.517", "Sc 0.152 3.458 -2.517", "Al -4.182 -0.739 2.210", "Al -2.731 -3.252 2.210", "Al 0.151 -1.582 4.564", "Al -1.295 0.922 4.564", "Al -4.185 -2.416 -0.141", "Al 1.591 0.919 4.559", "Al -4.188 2.592 -0.148", "Al 0.151 -4.923 -0.148", "Al 3.026 -3.249 2.210", "Al -1.301 4.246 2.210", "Al 1.595 -4.067 -2.502"]}, "run_times": ["r²SCAN relaxation of the perfect crystal, in the DFT code (4 atoms): 14 s on 8 vCPUs (AMD EPYC).", "a search of a boundary's structures on the learned potential PET-MAD (40 atoms): 38 s on 16 vCPUs (Intel Xeon).", "r²SCAN relaxation of a fault, with single points of it and of the perfect crystal, in the DFT code (40 atoms): 290 s on 16 vCPUs (AMD EPYC).", "a search of a guest's sites and forms on the learned potential PET-MAD (120 atoms): 64 s on 16 vCPUs (AMD EPYC).", "r²SCAN runs of the wide cell without a guest, in the DFT code, 2 runs (120 atoms): 39 to 127 s each on 16 vCPUs (AMD EPYC).", "r²SCAN relaxation and single point of a guest at one site, in the DFT code, 10 runs (120 atoms): 229 to 957 s each on 16 vCPUs (AMD EPYC, Intel Xeon).", "PBEsol search for the perfect crystal's volume, in the DFT code (4 atoms): 5 s on 8 vCPUs (AMD EPYC).", "PBEsol single points on r²SCAN's structures, in the DFT code, 3 runs (120 atoms): 218 to 308 s each on 16 vCPUs (AMD EPYC, Intel Xeon).", "RPBE search for the perfect crystal's volume, in the DFT code (4 atoms): 6 s on 8 vCPUs (AMD EPYC).", "RPBE single points on r²SCAN's structures, in the DFT code, 3 runs (120 atoms): 153 to 226 s each on 16 vCPUs (AMD EPYC)."]}